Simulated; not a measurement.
{"formula": "LaAl2C2", "space_group": "P-3m1", "property": "Bader charges", "method": {"name": "r²SCAN, with Bader's analysis of the density", "program": "our DFT code", "known_error": "In our tests on over 100 crystals, our DFT code's and VASP's mean charges of an element differed by 0.01 e in the median, and by about 0.3 e at most, in perchlorates, where our DFT code's match a calculation with all the electrons."}, "notes": ["A Bader charge is not an oxidation state: in a salt it's usually smaller, and in an alloy it also counts how the atoms share the space.", "Our own script averages the atoms' charges, and gives any maximum of the density on a bond between two like atoms of a non-metal or metalloid to those atoms.", "Electrons between the atoms, as in an electride, count as an atom's unless the density has a maximum there."], "values": {"mean_charges_e": {"La": 1.29, "Al": 2.27, "C": -2.92}, "mean_basin_volumes_Å3": {"La": 20.8, "Al": 4.8, "C": 19.9}}, "structure": {"cell": {"a": 3.5, "c": 6.601}, "sites": [["La", "1a", 0, 0, 0], ["Al", "2d", "1/3", "2/3", 0.3714], ["C", "2d", "1/3", "2/3", 0.6953]], "relaxed_in": "r²SCAN", "starting_structure": "a guess, made by putting other elements into a known structure and scaling its cell"}, "ground_state": {"method": "r²SCAN", "program": "our DFT code", "energy_above_hull_meV_per_atom": 0, "magnetic_order": "none"}, "run_times": {"this_property": ["Our DFT code, r²SCAN single point with Bader charges (5 atoms, 1,536 k-points): 11 s on 4 vCPUs (AMD EPYC)."]}}